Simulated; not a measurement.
{"series": "Pairs of Ti on a site of Zr with a defect between the sites in monoclinic ZrO2, at the charge -2", "what_changes": "the partner", "about": "These values are gathered from the members' own records, and the series may have further members that aren't given here. A pair of members is compared in the methods that have both. The methods disagree on it if two put it in opposite orders, each by more than any stated margin, and it's otherwise too close to tell if one is within that margin. Signs are counted likewise. A percentage is null where the mean size is within the margin. Agreement between methods doesn't show that they're right.", "quantities": [{"quantity": "the relaxation volume with the Fermi level tied to the valence band's edge, in Å³", "methods_and_checks": ["Plane-wave PAW DFT, from supercells' stresses, with each method on its own lattice. Against measurements, and as a share of their mean size, HSE06 missed the volumes of 12 dopants in Si, Ge, GaAs and diamond by 20% on average, the pressure shifts of 16 levels in Si, Ge, GaAs and InP by 19%, and the traceless dipoles of 6 defects in Si and diamond by 26%, with every clear sign right. Most of those levels' shifts are largely the band's own. No other host was checked, and so no oxide or nitride."], "members": [{"member": "an interstitial F", "HSE06": -0.7, "DD-r²SCAN": 1.5, "r²SCAN": 1.4}, {"member": "an interstitial O", "HSE06": -3.5, "DD-r²SCAN": -2.1, "r²SCAN": -1.6}], "agreement": {"margin": 0.7, "all methods": {"on_each_member's_sign": {"agree": 1, "disagree": 0, "too_close_to_tell": 1}, "on_each_pair's_order": {"agree": 1, "disagree": 0}}, "DD-r²SCAN against HSE06": {"on_each_member's_sign": {"agree": 1, "disagree": 0, "too_close_to_tell": 1}, "on_each_pair's_order": {"agree": 1, "disagree": 0}, "mean_difference": 1.8, "mean_absolute_difference_as_percent_of_the_mean_size": 85.7, "mean_absolute_difference_in_changes_between_members_as_percent_of_their_mean_size": 28.6}, "r²SCAN against HSE06": {"on_each_member's_sign": {"agree": 1, "disagree": 0, "too_close_to_tell": 1}, "on_each_pair's_order": {"agree": 1, "disagree": 0}, "mean_difference": 2.0, "mean_absolute_difference_as_percent_of_the_mean_size": 95.2, "mean_absolute_difference_in_changes_between_members_as_percent_of_their_mean_size": 7.1}}}]}